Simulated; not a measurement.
{"property": "how strain changes a point defect's energies", "host": "monoclinic ZrO2", "formula": "ZrO2", "defect": "Ti on a site of Zr paired with a vacancy of O", "symbol": "Ti_Zr–v_O", "method": "Plane-wave PAW DFT in our DFT code, in a supercell of 144 sites with one k-point away from Γ, Gaussian smearing of 0.01 eV and no symmetry, at 0 K and without vibrations, dispersion or spin–orbit coupling. Each charge starts from its own lowest site, structure and spin, which a search of many sites, rebonded shapes and random moves had found in r²SCAN and HSE06, without strain and with an older build. HSE06 relaxed the atoms to 0.005 eV/Å without strain, and to 0.01 at each strain of the series. DD-r²SCAN and r²SCAN each moved the atoms again, without strain. Each method has its own lattice and elastic constants, and its cutoff's middle is 510 eV in HSE06, 570 eV in DD-r²SCAN and 570 eV in r²SCAN. DD-r²SCAN is a dielectric-dependent global hybrid on r²SCAN, whose 20.6% of exact exchange is the inverse of r²SCAN's optical permittivity. Each relaxed cell was searched for lower electronic states, with an open shell's net spin held. A strained one starts from the unstrained structure and magnetic order, so another form may come lower under strain. Dipoles come from the stress less the perfect supercell's, averaged over the defect's own symmetry. Charged formation energies have Kumagai and Oba's correction, with r²SCAN's static permittivity and its slope in the strain. Their dipoles take the band edge's own slope, in place of the program's estimated offset.", "known_error": "Against measurements, and as a share of their mean size, HSE06 missed the volumes of 12 dopants in Si, Ge, GaAs and diamond by 20% on average, the pressure shifts of 16 levels in Si, Ge, GaAs and InP by 19%, and the traceless dipoles of 6 defects in Si and diamond by 26%, with every clear sign right. Most of those levels' shifts are largely the band's own. No other host was checked, and so no oxide or nitride.", "definitions": "Strain and stress are positive in tension. The conventional cell's a lies along x and its b in the plane of x and y, and tensors are listed as xx, yy, zz, yz, xz and xy. The elastic dipole is minus the formation energy's slope in the strain, with the atoms' chemical potentials fixed. The relaxation volume is that energy's slope in the pressure, where 1 Å³ is 6.24 meV/GPa. It's the crystal's change of volume at a fixed number of sites. An atom's listed neighbours are only its nearest, and may leave out bonds that are over about a tenth longer. So these volumes and the series leave out the new site that a vacancy's atom may take elsewhere, which its formation volume and enthalpy would include. A charged defect's values depend on where its electrons go, and have the Fermi level tied to the valence band's top unless they name the conduction band. Where a strain splits either edge, dipoles and slopes take its mean, while the series takes the highest valence state and the lowest conduction one. Under biaxial strain the crystal is a film on the named plane with a free face, and under uniaxial stress a bar along the named direction with free sides, both by linear elasticity. The values hold only for the printed form and its copies under the host's symmetry. Any form on an unlike site or along an unlike bond wasn't strained, though it can lie close in energy and have slopes of the other sign.", "notes": ["By the search it can also take the charge -1 and +3, at which it wasn't strained.", "All the methods share a supercell and k-point that needn't have the host's symmetry. Where an unpaired electron has nearly equal orbitals to choose from, that can pick one or turn the dipole."], "host_crystal": {"space_group": "P2_1/c", "a_b_c_Å": {"HSE06": [5.15, 5.197, 5.323], "DD-r²SCAN": [5.135, 5.199, 5.305], "r²SCAN": [5.153, 5.225, 5.33]}, "β_in_HSE06_degrees": 99.6, "volume_per_atom_Å3": {"HSE06": 11.71, "DD-r²SCAN": 11.65, "r²SCAN": 11.8}, "bulk_modulus_GPa": {"HSE06": 203, "DD-r²SCAN": 185, "r²SCAN": 176}, "elastic_constants_in_HSE06_GPa": {"C11": 344, "C12": 177, "C13": 107, "C15": 45, "C22": 393, "C23": 170, "C25": -6, "C33": 293, "C35": 1, "C44": 87, "C46": -10, "C55": 92, "C66": 130}, "band_gap_eV": {"HSE06": 5.3, "DD-r²SCAN": 6.02, "r²SCAN": 4.15}, "gap_under_pressure_meV_per_GPa": {"HSE06": -3.6, "DD-r²SCAN": 1.9, "r²SCAN": 0.8}, "dipole_to_add_per_unit_charge_for_the_conduction_band_in_HSE06_eV": [0.1, 3.7, -3.5, 0.0, -2.1, 0.0]}, "states": [{"charge": 2, "net_spin_μB": 0, "structure_in_HSE06": {"point_group_within_0.1_Å": "1", "in_words": "One Ti has 5 O at 1.87 to 2.02 Å and 1 O at 2.29 Å, and lies 0.32 Å from a site of Zr, which in the perfect crystal has 7 neighbours at a mean 2.15 Å. A site of O, which in the perfect crystal has 3 neighbours at a mean 2.08 Å, is empty, with 2 Zr at 2.28 Å and 1 Ti at 2.38 Å from its middle. The host's other largest moves are O by 0.39 Å.", "nearest_atoms_Å": ["Ti 0.99 -0.64 0.18", "O -0.39 -1.72 0.84", "O 2.31 -1.57 -0.80", "O 1.37 0.87 1.40", "O 1.93 -1.55 1.73", "O 0.01 -0.99 -1.55", "O -2.93 1.07 -0.99", "Zr -2.30 2.31 0.63", "Zr -1.72 -0.12 -2.21", "O 1.84 1.06 -1.10"]}, "Bader_charges_and_volumes_in_HSE06": "Ti +2.39 e and 7.7 Å³; the perfect host's O -1.36 e and 12.7 Å³; the perfect host's Zr +2.73 e and 9.8 Å³", "elastic_dipole_eV": {"HSE06": [-8.9, -6.6, -2.6, -1.3, 1.1, -6.2], "DD-r²SCAN": [-9.9, -7.7, -4.4, -1.1, 1.3, -6.3], "r²SCAN": [-9.0, -6.9, -3.9, -1.0, 1.1, -5.9]}, "relaxation_volume_Å3": {"HSE06": -4.6, "DD-r²SCAN": -6.2, "r²SCAN": -5.9}, "relaxation_volume_with_the_Fermi_level_at_the_conduction_band_Å3": {"HSE06": -5.8, "DD-r²SCAN": -5.6, "r²SCAN": -5.6}, "slopes_of_the_formation_energy": {"meV_per_%_of_biaxial_strain": {"(0 0 1)": {"HSE06": 135, "DD-r²SCAN": 136, "r²SCAN": 124}}, "meV_per_%_of_strain_under_uniaxial_stress": {"[1 0 0]": {"HSE06": 65, "DD-r²SCAN": 71, "r²SCAN": 65}}}}, {"charge": 1, "net_spin_μB": 1, "structure_in_HSE06": {"point_group_within_0.04_Å": "1", "in_words": "One Ti has 5 O at 1.95 to 2.12 Å and 1 O at 2.30 Å, and lies 0.24 Å from a site of Zr, which in the perfect crystal has 7 neighbours at a mean 2.15 Å. A site of O, which in the perfect crystal has 3 neighbours at a mean 2.08 Å, is empty, with 2 Zr at 2.27 Å and 1 Ti at 2.30 Å from its middle. The host's other largest moves are O by 0.37 Å. The largest moments, in μB, are 0.84 on Ti.", "nearest_atoms_Å": ["Ti 0.95 -0.61 0.18", "O -0.40 -1.84 0.84", "O 2.37 -1.60 -0.87", "O 1.45 0.93 1.48", "O 0.00 -1.07 -1.64", "O 1.95 -1.56 1.78", "O -2.91 1.05 -0.98", "Zr -2.25 2.28 0.64", "Zr -1.68 -0.15 -2.19", "O 1.88 1.06 -1.10"]}, "Bader_charges_and_volumes_in_HSE06": "Ti +2.06 e and 10.0 Å³", "elastic_dipole_eV": {"HSE06": [-5.8, -5.6, -2.9, -0.2, 0.2, -4.0], "DD-r²SCAN": [-6.2, -6.2, -3.5, 0.0, 0.3, -4.2], "r²SCAN": [-7.1, -6.8, -4.2, -0.3, -0.2, -3.9]}, "relaxation_volume_Å3": {"HSE06": -3.5, "DD-r²SCAN": -4.1, "r²SCAN": -5.0}, "relaxation_volume_with_the_Fermi_level_at_the_conduction_band_Å3": {"HSE06": -4.1, "DD-r²SCAN": -3.8, "r²SCAN": -4.9}, "slopes_of_the_formation_energy": {"meV_per_%_of_biaxial_strain": {"(0 0 1)": {"HSE06": 87, "DD-r²SCAN": 89, "r²SCAN": 96}}, "meV_per_%_of_strain_under_uniaxial_stress": {"[1 0 0]": {"HSE06": 32, "DD-r²SCAN": 35, "r²SCAN": 39}}}}, {"charge": 0, "net_spin_μB": 2, "structure_in_HSE06": {"point_group_within_0.04_Å": "1", "in_words": "One Ti has 6 O at 2.03 to 2.27 Å, and lies on a site of Zr, which in the perfect crystal has 7 neighbours at a mean 2.15 Å. A site of O, which in the perfect crystal has 3 neighbours at a mean 2.08 Å, is empty, with 1 Ti at 2.13 Å and 2 Zr at 2.17 to 2.20 Å from its middle. The largest moments, in μB, are 1.20 on Ti, 0.24 on Zr and 0.19 on Zr.", "nearest_atoms_Å": ["Ti 0.89 -0.57 0.13", "O -0.38 -1.95 0.92", "O 0.11 -1.12 -1.66", "O 2.44 -1.65 -0.86", "O 1.49 0.93 1.55", "Zr -2.15 2.16 0.63", "Zr -1.61 -0.14 -2.09", "O 1.99 -1.59 1.80", "O 1.96 1.04 -1.06"]}, "Bader_charges_and_volumes_in_HSE06": "Ti +1.88 e and 11.1 Å³", "elastic_dipole_eV": {"HSE06": [-4.6, -5.9, -5.9, -0.9, -1.2, -2.0], "DD-r²SCAN": [-4.4, -6.5, -5.4, -1.0, -1.3, -1.9], "r²SCAN": [-4.2, -6.3, -5.2, -0.9, -1.5, -2.0]}, "relaxation_volume_Å3": {"HSE06": -4.1, "DD-r²SCAN": -4.0, "r²SCAN": -4.0}, "slopes_of_the_formation_energy": {"meV_per_%_of_biaxial_strain": {"(0 0 1)": {"HSE06": 43, "DD-r²SCAN": 50, "r²SCAN": 47}}, "meV_per_%_of_strain_under_uniaxial_stress": {"[1 0 0]": {"HSE06": 8, "DD-r²SCAN": 7, "r²SCAN": 5}}}}], "levels": [{"transition": "(+2/+1)", "above_the_valence_band_eV": {"HSE06": 3.21, "DD-r²SCAN": 3.5, "r²SCAN": 2.66}, "growth_of_its_distance_from_the_valence_band_meV_per_GPa": {"HSE06": 7, "DD-r²SCAN": 13, "r²SCAN": 5}, "growth_of_its_distance_from_the_conduction_band_meV_per_GPa": {"HSE06": -11, "DD-r²SCAN": -11, "r²SCAN": -5}}, {"transition": "(+1/0)", "above_the_valence_band_eV": {"HSE06": 4.19, "DD-r²SCAN": 4.53, "r²SCAN": 3.46}, "growth_of_its_distance_from_the_valence_band_meV_per_GPa": {"HSE06": -4, "DD-r²SCAN": 1, "r²SCAN": 6}, "growth_of_its_distance_from_the_conduction_band_meV_per_GPa": {"HSE06": 0, "DD-r²SCAN": 1, "r²SCAN": -5}}], "agreement_of_the_methods": "Each of the defect's volumes and slopes has 3 methods. Of the 15 that aren't close to zero, they differ on the sign of 2 (the shift of (+1/0) from the valence band and the shift of (+1/0) from the conduction band), and their range is a median 21% of the largest size. They differ on the order of the charges' volumes. With r²SCAN in VASP at 600 eV, on the same lattice, elastic constants and k-points, the relaxation volume of the charge 0 is -4.1 Å³ against -4.0, which differs by 1% of the host's volume per atom. Its dipole's components change by up to 0.2 eV and its principal values by 0.1, of at most 8.4.", "series_in_HSE06": {"hydrostatic_pressure": {"volume_change_%": [-1.5, 0.0, 1.5], "pressure_GPa": [2.91, 0.0, -3.05], "band_gap_eV": [5.294, 5.296, 5.311], "charge_+2": {"change_in_formation_energy_meV": [-101, 0, 62], "the_same_at_the_conduction_band_meV": [-105, 0, 92], "mean_distance_from_Ti_to_its_5_nearest_O_Å": [1.955, 1.956, 1.956], "mean_distance_from_an_empty_site_of_O_to_its_neighbours_Å": [2.299, 2.314, 2.331]}, "charge_+1": {"change_in_formation_energy_meV": [-73, 0, 55], "the_same_at_the_conduction_band_meV": [-75, 0, 70], "mean_distance_from_Ti_to_its_5_nearest_O_Å": [2.046, 2.052, 2.057], "mean_distance_from_an_empty_site_of_O_to_its_neighbours_Å": [2.262, 2.279, 2.297]}, "charge_0": {"change_in_formation_energy_meV": [-77, 0, 74], "mean_distance_from_Ti_to_its_6_nearest_O_Å": [2.13, 2.144, 2.159], "mean_distance_from_an_empty_site_of_O_to_its_neighbours_Å": [2.153, 2.167, 2.184]}, "(+2/+1)_above_the_valence_band_eV": [3.235, 3.208, 3.201], "(+1/0)_above_the_valence_band_eV": [4.191, 4.195, 4.213]}, "biaxial_strain_on_(0 0 1)": {"strain_%": [-2.0, -1.0, 0.0, 1.0, 2.0], "stress_GPa": [-8.19, -4.09, 0.0, 3.97, 7.74], "volume_change_per_unit_strain": 1.05, "band_gap_eV": [5.553, 5.396, 5.296, 5.226, 5.17], "rise_of_the_valence_top_beyond_its_mean_slope_meV": [-42, -12, 0, -10, -36], "charge_+2": {"change_in_formation_energy_meV": [-399, -172, 0, 105, 147], "the_same_at_the_conduction_band_meV": [115, 28, 0, -35, -105], "mean_distance_from_Ti_to_its_5_nearest_O_Å": [1.953, 1.955, 1.956, 1.954, 1.951], "mean_distance_from_an_empty_site_of_O_to_its_neighbours_Å": [2.289, 2.299, 2.314, 2.329, 2.344]}, "charge_+1": {"change_in_formation_energy_meV": [-246, -108, 0, 69, 103], "the_same_at_the_conduction_band_meV": [11, -8, 0, -1, -23], "mean_distance_from_Ti_to_its_5_nearest_O_Å": [2.042, 2.047, 2.052, 2.055, 2.058], "mean_distance_from_an_empty_site_of_O_to_its_neighbours_Å": [2.25, 2.263, 2.279, 2.295, 2.311]}, "charge_0": {"change_in_formation_energy_meV": [-118, -53, 0, 33, 45], "mean_distance_from_Ti_to_its_6_nearest_O_Å": [2.132, 2.137, 2.144, 2.152, 2.16], "mean_distance_from_an_empty_site_of_O_to_its_neighbours_Å": [2.13, 2.147, 2.167, 2.187, 2.206]}, "(+2/+1)_above_the_valence_band_eV": [3.361, 3.272, 3.208, 3.172, 3.164], "(+1/0)_above_the_valence_band_eV": [4.322, 4.25, 4.195, 4.159, 4.137]}, "uniaxial_stress_along_[1 0 0]": {"strain_%": [-1.0, 0.0, 1.0], "stress_GPa": [-2.3, 0.0, 2.43], "volume_change_per_unit_strain": 0.47, "band_gap_eV": [5.296, 5.296, 5.285], "charge_+2": {"change_in_formation_energy_meV": [-62, 0, 56], "the_same_at_the_conduction_band_meV": [-63, 0, 33], "mean_distance_from_Ti_to_its_5_nearest_O_Å": [1.956, 1.956, 1.956], "mean_distance_from_an_empty_site_of_O_to_its_neighbours_Å": [2.309, 2.314, 2.319]}, "charge_+1": {"change_in_formation_energy_meV": [-34, 0, 29], "the_same_at_the_conduction_band_meV": [-34, 0, 18], "mean_distance_from_Ti_to_its_5_nearest_O_Å": [2.052, 2.052, 2.052], "mean_distance_from_an_empty_site_of_O_to_its_neighbours_Å": [2.274, 2.279, 2.285]}, "charge_0": {"change_in_formation_energy_meV": [-10, 0, 7], "mean_distance_from_Ti_to_its_6_nearest_O_Å": [2.142, 2.144, 2.146], "mean_distance_from_an_empty_site_of_O_to_its_neighbours_Å": [2.163, 2.167, 2.172]}, "(+2/+1)_above_the_valence_band_eV": [3.237, 3.208, 3.181], "(+1/0)_above_the_valence_band_eV": [4.219, 4.195, 4.173]}}, "run_times": ["HSE06 relaxation and search for lower states of the perfect supercell, in our DFT code (144 atoms): 37 s on one H200.", "HSE06 relaxation and search for lower states, in our DFT code, 3 runs (143 atoms): 32 to 42 s each on one H100.", "HSE06 relaxations and searches for lower states under strain of the perfect supercell, in our DFT code, 2 runs (144 atoms): 54 to 107 s each on one H100.", "HSE06 relaxations and searches for lower states under strain of the perfect supercell, in our DFT code (144 atoms): 51 s on one H200.", "HSE06 relaxations and searches for lower states under strain, in our DFT code, 3 runs (143 atoms): 208 to 265 s each on one H100.", "DD-r²SCAN relaxation and search for lower states of the perfect supercell, in our DFT code (144 atoms): 49 s on one H200.", "DD-r²SCAN relaxation and search for lower states, in our DFT code, 3 runs (143 atoms): 45 to 60 s each on one H100.", "r²SCAN relaxation and search for lower states of the perfect supercell, in our DFT code (144 atoms): 147 s on 8 vCPUs (AMD EPYC).", "r²SCAN relaxation and search for lower states, in our DFT code, 3 runs (143 atoms): 313 to 1,009 s each on 8 vCPUs (Intel Xeon)."]}